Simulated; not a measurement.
{"formula": "MgHf3Mn2", "space_group": "P4/mmm", "property": "plasma frequency and Fermi velocity", "method": {"name": "r²SCAN", "program": "The DFT code and BoltzTraP2 26.3.1", "known_error": "In our tests on 28 metals, its plasma frequencies missed the measured ones by 13% in the median and were mostly too high, most of all in the magnets Fe and FeSn, at 1.7 and 2.6 times the measured."}, "notes": ["BoltzTraP2 interpolated the bands from 198 irreducible k-points. The sums over the Fermi surface are at 300 K, without spin–orbit coupling. The plasma frequency is Drude's, unscreened. All electrons are taken to have one mean free path λ, which isn't calculated. Correlations that make electrons heavier are left out."], "structure": {"cell": {"a": 3.176, "c": 10.68}, "sites": [["Mg", "1a", 0, 0, 0], ["Hf", "1d", 0.5, 0.5, 0.5], ["Hf", "2h", 0.5, 0.5, 0.2146], ["Mn", "2g", 0, 0, 0.3447]], "relaxed_in": "r²SCAN", "starting_structure": "a guess, made by putting other elements into a known structure and scaling its cell"}, "values": {"plasma_frequency_eV": 2.14, "rms_fermi_velocity_1e5_m_per_s": 3.55, "resistivity_times_mean_free_path_1e-16_ohm_m2": 42.2, "lowest_plasma_frequency_eV": 1.97, "highest_plasma_frequency_eV": 2.22, "resistivity_times_mean_free_path_along_best_axis_1e-16_ohm_m2": 40.7, "resistivity_times_mean_free_path_along_worst_axis_1e-16_ohm_m2": 45.6}, "ground_state": {"method": "r²SCAN", "program": "dft", "energy_above_hull_meV_per_atom": 127, "magnetic_order": "none"}, "notes_on_the_results": {"notes": ["The plasma frequency is 2.22 eV in the ab plane and 1.97 along c, with a root mean square of 2.14. On their own k-mesh, these sums have 0.25 states per eV and atom at the Fermi level.", "The resistivity times λ is 40.7 × 10⁻¹⁶ Ω m² in the ab plane and 45.6 along c, with a harmonic mean of 42.2."]}, "run_times": {"this_property": ["r²SCAN single point with band energies, 3 runs (6 atoms, 392 k-points): from 12 s (bands at 84 k-points) to 32 s (bands at 320 k-points) on 4 vCPUs (AMD EPYC), summing to 62 s.", "BoltzTraP2, band interpolation and Boltzmann transport, 2 runs (6 atoms, 7 bands): 2 s (84 irreducible k-points) and 3 s (198 irreducible k-points) on 4 vCPUs (AMD EPYC).", "Together these used 4.5 vCPU-minutes."]}}